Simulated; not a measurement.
{"material": "Fm-3m CaF₂(110) on Fd-3m La₂Zr₂O₇(110)", "family": "junctions of semiconductors and insulators", "design": {"substrate": "La2Zr2O7", "film": "CaF2", "fit": 1}, "method": "One abrupt interface between two stoichiometric slabs in vacuum, at 0 K, with the film strained to the substrate. Indices are on the axes of each space group's standard setting. Each crystal was relaxed beforehand in r²SCAN+rVV10 in VASP. The learned potential PET-MAD ranked its faces and endings, and with D3 chose the arrangement, and but for magnetic metals and some other magnets set the film's thinning and inner displacements and each slab's far face, which DFT holds as they are. r²SCAN+rVV10 in our DFT code (PAW, 480 eV, dipole correction) relaxed up to 6 Å on each side of the interface, and the same atoms of each slab alone, for up to three pairs of endings. The values are those of the pair with the highest work of separation less the cost of its two cuts, which is the potential's less what the bare slabs gain in DFT. Band edges are those of the unstrained bulk crystals in HSE06, plus any spin–orbit shift from r²SCAN in VASP, lined up by the atoms' potentials in each slab's middle, and followed to the interface along any field there.", "check_against_measurements": {"summary": "The valence offsets were compared with published measurements on 103 pairs, whatever face was measured, and the conduction offsets on 40, many of them derived from measured gaps. They were 0.91 and 0.93 eV off (root mean square). Half of the valence offsets were within 0.38 eV, but 19 missed by over 1 eV, and the worst by 3.9 eV. Sorted afterwards, those with a face that is said to be made neutral by a partly filled plane, or with a warning of a field, did no better than predicting no change, and those with a gap of over 6 eV were about 1.2 eV off. The work and the dipole are unchecked. About a fifth of the library was added after this comparison: most of its magnets, ordered alloys and semimetals, every crystal of over 24 atoms, and those with Pr, Nd or a noble gas.", "properties": {"valence offset": {"bar": "missed, with a mean error in a change of 0.92 eV, against a bar of 0.35 and 1.76 for predicting no change", "least_change_taken_as_resolved": "0.95 eV"}, "conduction offset": {"bar": "missed, with a mean error in a change of 0.70 eV, against a bar of 0.35 and 1.42 for predicting no change", "least_change_taken_as_resolved": "0.95 eV"}}}, "known_limit": "Our DFT code often warns that a k-mesh, which is shifted off Γ, lacks the crystal's symmetry. For 107 bulk crystals with that warning, the HSE06 gaps were within 0.1 eV of VASP's. Its effect on the slabs is untested.", "warnings": ["Nothing tests how far the two crystals would react in time, or whether this interface could be grown. Other faces, endings or oxygen contents can give very different values."], "caution": "Some of these results are doubtful; see the notes after them.", "substrate": {"formula": "La2Zr2O7", "space_group": "Fd-3m", "lattice_lengths_A": [10.784, 10.784, 10.784], "face": "(110)", "cells_in_the_ending": 1, "outer_planes_before_relaxing": "O₂, LaZr at 0.3 Å, O₂ at 0.7 Å, La₂Zr₂O₆ at 2.2 Å (the cut goes through a plane of O₄, and leaves it partly filled, with O₂)", "on_the_relaxed_bare_face": "each element's outermost atom lies at a depth of 0.0 Å for O, 0.2 Å for La and 0.3 Å for Zr", "hse06_gap_eV": 5.55, "r2scan_rvv10_gap_without_spin_orbit_coupling_eV": 4.49, "spin_orbit_coupling_included": true, "bare_ionisation_energy_eV": 6.65, "bare_electron_affinity_eV": 1.1}, "film": {"formula": "CaF2", "space_group": "Fm-3m", "lattice_lengths_A": [5.427, 5.427, 5.427], "face": "(110)", "cells_in_the_ending": 1, "outer_planes_before_relaxing": "CaF₂, CaF₂ at 1.9 Å", "on_the_relaxed_bare_face": "each element's outermost atom lies at a depth of 0.0 Å for F and 0.2 Å for Ca", "note": "The lattice lengths are the unstrained crystal's, and the bare levels the strained film's.", "hse06_gap_eV": 9.49, "r2scan_rvv10_gap_without_spin_orbit_coupling_eV": 7.94, "spin_orbit_coupling_included": false, "bare_ionisation_energy_eV": 8.78, "bare_electron_affinity_eV": -0.71}, "fit": "4 cells of CaF₂(110) on 1 of La₂Zr₂O₇(110), with [1-10] along [1-10], in 82.2 Å² and 230 atoms; the film is strained by −0.6% and −0.6% in the plane and +0.6% along its normal", "values": {"valence_offset_eV": -2.39, "conduction_offset_eV": 1.56, "work_of_separation_J_per_m2": 1.1, "shortest_distance_across_A": 2.25, "interface_dipole_eV": -0.26, "alignment": "straddling (type I), with the lower conduction edge in La₂Zr₂O₇ and the higher valence edge in La₂Zr₂O₇"}, "standard_errors": {}, "definitions": {"valence_offset_eV": "The film's valence edge less the substrate's.", "conduction_offset_eV": "The film's conduction edge less the substrate's.", "work_of_separation_J_per_m2": "The energy to part the interface into two relaxed slabs, with the film still strained.", "shortest_distance_across_A": "The shortest distance between an atom of the substrate and one of the film.", "interface_dipole_eV": "How far joining raises the film's levels against the substrate's, from where a common vacuum level puts them."}, "search": ["the learned potential PET-MAD, with D3's dispersion, relaxed 32 placings, and has a work of separation of 1.18 J/m² for this one", "La₂Zr₂O₇ ends, before relaxing and in one cell of its face, in O₂, LaZr at 0.3 Å, O₂ at 0.7 Å, La₂Zr₂O₆ at 2.2 Å (the cut goes through a plane of O₄, and leaves it partly filled, with O₂)", "CaF₂ ends, before relaxing and in one cell of its face, in CaF₂, CaF₂ at 1.9 Å"], "other_endings": [], "bonding": "shortest distance across 2.25 Å (F–Zr, the film's atom first); contacts within 1.17 times their covalent radii and 0.7 Å of both atoms' shortest: F–Zr 2.4 per nm² at 2.25–2.30 Å, Ca–O 4.9 per nm² at 2.32–2.50 Å, F–La 2.4 per nm² at 2.43–2.47 Å", "structure": {"cell_A": [[7.625, 0.0, 0.0], [0.0, 10.784, 0.0], [0.0, 0.0, 51.84]], "symbols": "O O La Zr O O La La Zr Zr O O O O O O O O O O La La Zr Zr O O O O La La Zr Zr O O O O O O O O O O La La Zr Zr O O O O La La Zr Zr O O O O O O O O O O La La Zr Zr O O O O La La Zr Zr O O O O O O O O O O La La Zr Zr O O O O La La Zr Zr O O O O O O O O La Zr O O Ca F F Ca F F Ca F F Ca F F Ca F F Ca F F Ca F F Ca F F Ca F F Ca F F Ca F F Ca F F Ca F F Ca F F Ca F F Ca F F Ca F F Ca F F Ca F F Ca F F Ca F F Ca F F Ca F F Ca F F Ca F F Ca F F Ca F F Ca F F Ca F F Ca F F Ca F F Ca F F Ca F F Ca F F Ca F F Ca F F Ca F F Ca F F Ca F F Ca F F", "substrate_atoms": 110, "positions_from_the_learned_potential_A": [[5.93, 8.13, 6.63], [1.7, 8.14, 6.62], [3.81, 9.62, 6.85], [7.62, 9.26, 6.95], [1.49, 0.01, 7.17], [6.13, 0.01, 7.17], [1.93, 6.74, 8.63], [5.7, 6.74, 8.62], [1.81, 1.2, 8.79], [5.82, 1.2, 8.79], [3.81, 8.34, 8.66], [0.0, 5.55, 8.77], [0.0, 2.13, 8.72], [3.81, 0.68, 8.5], [0.0, 8.57, 8.78], [3.81, 5.23, 8.71], [1.6, 10.75, 10.31], [2.25, 2.71, 10.17], [5.37, 2.71, 10.16], [6.03, 10.75, 10.31], [7.62, 4.05, 10.47], [3.81, 9.31, 10.7], [7.62, 9.36, 10.69], [3.81, 4.12, 10.47], [6.03, 8.11, 10.95], [5.38, 5.39, 10.98], [2.24, 5.39, 10.98], [1.6, 8.11, 10.96], [5.72, 1.35, 12.51], [1.91, 1.35, 12.51], [5.72, 6.74, 12.51], [1.91, 6.74, 12.51], [0.0, 2.7, 12.51], [3.81, 0.0, 12.51], [3.81, 7.63, 12.51], [0.0, 5.85, 12.51], [3.81, 3.16, 12.51], [0.0, 10.32, 12.51], [5.39, 5.39, 14.09], [6.05, 8.09, 14.09], [1.58, 8.09, 14.09], [2.23, 5.39, 14.09], [3.81, 9.44, 14.42], [0.0, 4.04, 14.42], [3.81, 4.04, 14.42], [0.0, 9.44, 14.42], [2.23, 2.7, 14.75], [1.58, 0.0, 14.75], [6.05, 0.0, 14.75], [5.39, 2.7, 14.75], [1.91, 6.74, 16.33], [5.72, 6.74, 16.33], [1.91, 1.35, 16.33], [5.72, 1.35, 16.33], [3.81, 8.09, 16.33], [0.0, 5.39, 16.33], [0.0, 2.23, 16.33], [3.81, 0.46, 16.33], [0.0, 8.55, 16.33], [3.81, 4.93, 16.33], [1.58, 0.0, 17.91], [2.23, 2.7, 17.91], [5.39, 2.7, 17.91], [6.05, 0.0, 17.91], [0.0, 4.04, 18.23], [3.81, 9.44, 18.23], [0.0, 9.44, 18.23], [3.81, 4.04, 18.23], [6.05, 8.09, 18.56], [5.39, 5.39, 18.56], [2.23, 5.39, 18.56], [1.58, 8.09, 18.56], [5.72, 1.35, 20.14], [1.91, 1.35, 20.14], [5.72, 6.74, 20.14], [1.91, 6.74, 20.14], [0.0, 2.7, 20.14], [3.81, 0.0, 20.14], [3.81, 7.63, 20.14], [0.0, 5.85, 20.14], [3.81, 3.16, 20.14], [0.0, 10.32, 20.14], [5.38, 5.36, 21.65], [6.05, 8.07, 21.73], [1.57, 8.07, 21.72], [2.24, 5.37, 21.65], [3.81, 9.37, 22.0], [7.62, 4.02, 22.21], [3.81, 4.11, 22.19], [7.62, 9.35, 22.02], [2.26, 2.7, 22.52], [1.62, 10.75, 22.28], [6.0, 10.75, 22.28], [5.36, 2.7, 22.52], [1.94, 6.74, 23.95], [5.69, 6.74, 23.95], [1.83, 1.16, 23.83], [5.8, 1.16, 23.83], [3.81, 8.21, 23.89], [0.0, 5.54, 23.84], [7.63, 2.06, 23.89], [3.81, 0.52, 23.95], [0.0, 8.87, 23.97], [3.82, 5.22, 23.91], [1.59, 0.14, 25.6], [6.03, 0.14, 25.6], [3.82, 9.56, 25.83], [0.01, 9.34, 25.98], [5.93, 8.11, 25.94], [1.7, 8.11, 25.94], [3.81, 9.56, 45.03], [1.91, 8.27, 45.22], [1.91, 0.06, 45.21], [1.91, 1.47, 43.34], [3.81, 0.13, 43.24], [3.81, 8.21, 43.24], [3.81, 9.56, 41.31], [1.91, 8.21, 41.35], [1.91, 0.13, 41.35], [1.91, 1.47, 39.4], [3.81, 0.12, 39.4], [3.81, 8.22, 39.4], [3.81, 9.56, 37.47], [1.91, 8.21, 37.47], [1.91, 0.13, 37.47], [1.91, 1.47, 35.54], [3.81, 0.12, 35.54], [3.81, 8.22, 35.54], [3.81, 9.56, 33.62], [1.91, 8.21, 33.62], [1.91, 0.13, 33.62], [1.91, 1.51, 31.7], [3.81, 0.15, 31.67], [3.81, 8.21, 31.69], [3.81, 9.57, 29.84], [1.91, 8.21, 29.8], [1.89, 0.13, 29.73], [1.86, 1.45, 27.84], [3.81, 0.12, 27.81], [3.82, 8.27, 27.9], [3.81, 4.17, 45.03], [1.91, 2.88, 45.22], [1.91, 5.45, 45.21], [1.91, 6.86, 43.34], [3.81, 5.52, 43.24], [3.81, 2.82, 43.24], [3.81, 4.17, 41.31], [1.91, 2.81, 41.35], [1.91, 5.52, 41.35], [1.91, 6.87, 39.4], [3.81, 5.51, 39.4], [3.81, 2.83, 39.4], [3.81, 4.17, 37.47], [1.91, 2.82, 37.47], [1.91, 5.52, 37.47], [1.91, 6.87, 35.54], [3.81, 5.51, 35.54], [3.81, 2.83, 35.54], [3.81, 4.17, 33.62], [1.91, 2.82, 33.62], [1.91, 5.52, 33.62], [1.91, 6.83, 31.72], [3.81, 5.5, 31.65], [3.81, 2.84, 31.62], [3.81, 4.14, 29.6], [1.91, 2.8, 29.68], [1.92, 5.49, 29.74], [1.9, 6.88, 27.95], [3.81, 5.63, 27.69], [3.81, 2.68, 27.68], [0.0, 9.56, 45.03], [5.72, 8.27, 45.22], [5.72, 0.06, 45.21], [5.72, 1.47, 43.34], [0.0, 0.13, 43.24], [0.0, 8.21, 43.24], [7.63, 9.56, 41.31], [5.72, 8.21, 41.35], [5.72, 0.13, 41.35], [5.72, 1.47, 39.4], [7.62, 0.12, 39.4], [7.62, 8.22, 39.4], [7.62, 9.56, 37.47], [5.72, 8.21, 37.47], [5.72, 0.13, 37.47], [5.72, 1.47, 35.54], [7.62, 0.12, 35.54], [7.62, 8.22, 35.54], [7.62, 9.56, 33.62], [5.72, 8.21, 33.62], [5.72, 0.13, 33.62], [5.72, 1.51, 31.7], [7.62, 0.15, 31.69], [0.0, 8.2, 31.7], [7.62, 9.56, 29.86], [5.72, 8.21, 29.8], [5.73, 0.13, 29.72], [5.76, 1.45, 27.84], [0.0, 10.73, 27.76], [0.0, 8.29, 27.92], [0.0, 4.17, 45.03], [5.72, 2.88, 45.22], [5.72, 5.45, 45.21], [5.72, 6.86, 43.34], [0.0, 5.52, 43.24], [0.0, 2.82, 43.24], [7.63, 4.17, 41.31], [5.72, 2.81, 41.35], [5.72, 5.52, 41.35], [5.72, 6.87, 39.4], [7.62, 5.51, 39.4], [7.62, 2.83, 39.4], [7.62, 4.17, 37.47], [5.72, 2.82, 37.47], [5.72, 5.52, 37.47], [5.72, 6.87, 35.54], [7.62, 5.51, 35.54], [7.62, 2.83, 35.54], [7.62, 4.17, 33.62], [5.72, 2.82, 33.62], [5.72, 5.52, 33.62], [5.71, 6.83, 31.72], [0.0, 5.5, 31.64], [7.63, 2.84, 31.63], [7.62, 4.16, 29.63], [5.72, 2.8, 29.68], [5.71, 5.49, 29.74], [5.72, 6.88, 27.94], [0.0, 5.62, 27.75], [0.0, 2.7, 27.73]], "relaxed_positions_A": [[5.93, 8.13, 6.63], [1.7, 8.14, 6.62], [3.81, 9.62, 6.85], [7.62, 9.26, 6.95], [1.49, 0.01, 7.17], [6.13, 0.01, 7.17], [1.93, 6.74, 8.63], [5.7, 6.74, 8.62], [1.81, 1.2, 8.79], [5.82, 1.2, 8.79], [3.81, 8.34, 8.66], [0.0, 5.55, 8.77], [0.0, 2.13, 8.72], [3.81, 0.68, 8.5], [0.0, 8.57, 8.78], [3.81, 5.23, 8.71], [1.6, 10.75, 10.31], [2.25, 2.71, 10.17], [5.37, 2.71, 10.16], [6.03, 10.75, 10.31], [7.62, 4.05, 10.47], [3.81, 9.31, 10.7], [7.62, 9.36, 10.69], [3.81, 4.12, 10.47], [6.03, 8.11, 10.95], [5.38, 5.39, 10.98], [2.24, 5.39, 10.98], [1.6, 8.11, 10.96], [5.72, 1.35, 12.51], [1.91, 1.35, 12.51], [5.72, 6.74, 12.51], [1.91, 6.74, 12.51], [0.0, 2.7, 12.51], [3.81, 0.0, 12.51], [3.81, 7.63, 12.51], [0.0, 5.85, 12.51], [3.81, 3.16, 12.51], [0.0, 10.32, 12.51], [5.39, 5.39, 14.09], [6.05, 8.09, 14.09], [1.58, 8.09, 14.09], [2.23, 5.39, 14.09], [3.81, 9.44, 14.42], [0.0, 4.04, 14.42], [3.81, 4.04, 14.42], [0.0, 9.44, 14.42], [2.23, 2.7, 14.75], [1.58, 0.0, 14.75], [6.05, 0.0, 14.75], [5.39, 2.7, 14.75], [1.91, 6.74, 16.33], [5.72, 6.74, 16.33], [1.91, 1.35, 16.33], [5.72, 1.35, 16.33], [3.81, 8.09, 16.33], [0.0, 5.39, 16.33], [0.0, 2.23, 16.33], [3.81, 0.46, 16.33], [0.0, 8.55, 16.33], [3.81, 4.93, 16.33], [1.58, 0.0, 17.91], [2.23, 2.7, 17.91], [5.39, 2.7, 17.91], [6.05, 0.0, 17.91], [0.0, 4.04, 18.23], [3.81, 9.44, 18.23], [0.0, 9.44, 18.23], [3.81, 4.04, 18.23], [6.05, 8.09, 18.56], [5.39, 5.39, 18.56], [2.23, 5.39, 18.56], [1.58, 8.09, 18.56], [5.72, 1.35, 20.14], [1.91, 1.35, 20.14], [5.72, 6.74, 20.14], [1.91, 6.74, 20.14], [0.0, 2.7, 20.14], [3.81, 0.0, 20.14], [3.81, 7.63, 20.14], [0.0, 5.85, 20.14], [3.81, 3.16, 20.14], [0.0, 10.32, 20.14], [5.4, 5.36, 21.67], [6.06, 8.07, 21.74], [1.57, 8.07, 21.74], [2.23, 5.36, 21.67], [3.81, 9.37, 21.99], [7.62, 4.03, 22.19], [3.81, 4.11, 22.18], [7.62, 9.37, 22.0], [2.27, 2.71, 22.55], [1.62, 10.75, 22.3], [6.0, 10.75, 22.3], [5.36, 2.71, 22.55], [1.94, 6.74, 23.92], [5.69, 6.74, 23.92], [1.83, 1.17, 23.84], [5.79, 1.17, 23.84], [3.81, 8.21, 23.92], [0.0, 5.54, 23.87], [7.63, 2.04, 23.9], [3.81, 0.51, 23.99], [0.0, 8.9, 23.98], [3.81, 5.22, 23.92], [1.6, 0.16, 25.65], [6.02, 0.16, 25.65], [3.82, 9.55, 25.83], [0.0, 9.34, 25.97], [5.93, 8.11, 25.96], [1.7, 8.11, 25.97], [3.82, 9.54, 45.01], [1.91, 8.26, 45.2], [1.91, 0.05, 45.19], [1.91, 1.46, 43.32], [3.81, 0.11, 43.22], [3.81, 8.2, 43.22], [3.81, 9.55, 41.29], [1.91, 8.19, 41.33], [1.91, 0.12, 41.33], [1.91, 1.46, 39.38], [3.81, 0.11, 39.38], [3.81, 8.2, 39.38], [3.81, 9.55, 37.45], [1.91, 8.19, 37.45], [1.91, 0.12, 37.45], [1.91, 1.46, 35.53], [3.81, 0.11, 35.53], [3.81, 8.2, 35.53], [3.81, 9.55, 33.6], [1.91, 8.19, 33.6], [1.91, 0.12, 33.6], [1.91, 1.5, 31.66], [3.81, 0.13, 31.68], [3.81, 8.2, 31.7], [3.81, 9.55, 29.83], [1.91, 8.2, 29.82], [1.89, 0.12, 29.74], [1.86, 1.41, 27.8], [3.81, 0.1, 27.85], [3.81, 8.25, 27.93], [3.82, 4.15, 45.01], [1.91, 2.87, 45.2], [1.91, 5.44, 45.19], [1.91, 6.85, 43.32], [3.81, 5.5, 43.22], [3.81, 2.8, 43.22], [3.81, 4.15, 41.29], [1.91, 2.8, 41.33], [1.91, 5.51, 41.33], [1.91, 6.85, 39.38], [3.81, 5.5, 39.38], [3.81, 2.81, 39.38], [3.81, 4.16, 37.45], [1.91, 2.8, 37.45], [1.91, 5.51, 37.45], [1.91, 6.85, 35.53], [3.81, 5.5, 35.53], [3.81, 2.81, 35.53], [3.81, 4.16, 33.6], [1.91, 2.8, 33.6], [1.91, 5.51, 33.6], [1.91, 6.81, 31.69], [3.81, 5.48, 31.65], [3.81, 2.83, 31.63], [3.81, 4.13, 29.57], [1.91, 2.78, 29.68], [1.92, 5.47, 29.75], [1.9, 6.88, 27.93], [3.81, 5.61, 27.76], [3.81, 2.67, 27.68], [0.0, 9.54, 45.01], [5.72, 8.26, 45.2], [5.72, 0.05, 45.19], [5.72, 1.46, 43.32], [0.0, 0.11, 43.22], [0.0, 8.2, 43.22], [7.63, 9.55, 41.29], [5.72, 8.19, 41.33], [5.72, 0.12, 41.33], [5.72, 1.46, 39.38], [7.63, 0.11, 39.38], [7.62, 8.2, 39.38], [7.62, 9.55, 37.45], [5.72, 8.19, 37.45], [5.72, 0.12, 37.45], [5.72, 1.46, 35.53], [7.63, 0.11, 35.53], [7.62, 8.2, 35.53], [7.62, 9.55, 33.6], [5.72, 8.19, 33.6], [5.72, 0.12, 33.6], [5.72, 1.5, 31.66], [7.62, 0.13, 31.69], [-0.0, 8.19, 31.71], [7.62, 9.55, 29.85], [5.72, 8.2, 29.82], [5.73, 0.12, 29.74], [5.76, 1.41, 27.8], [0.0, 10.72, 27.8], [-0.0, 8.27, 27.95], [0.0, 4.15, 45.01], [5.72, 2.87, 45.2], [5.72, 5.44, 45.19], [5.72, 6.85, 43.32], [0.0, 5.5, 43.22], [0.0, 2.8, 43.22], [7.63, 4.15, 41.29], [5.72, 2.8, 41.33], [5.72, 5.51, 41.33], [5.72, 6.85, 39.38], [7.63, 5.5, 39.38], [7.62, 2.81, 39.38], [7.62, 4.16, 37.45], [5.72, 2.8, 37.45], [5.72, 5.51, 37.45], [5.72, 6.85, 35.53], [7.63, 5.5, 35.53], [7.62, 2.81, 35.53], [7.62, 4.16, 33.6], [5.72, 2.8, 33.6], [5.72, 5.51, 33.6], [5.71, 6.81, 31.69], [-0.0, 5.48, 31.65], [7.62, 2.83, 31.63], [7.62, 4.14, 29.62], [5.71, 2.78, 29.68], [5.71, 5.47, 29.75], [5.73, 6.88, 27.93], [0.0, 5.6, 27.81], [-0.0, 2.67, 27.77]], "largest_force_eV_per_A": 0.037}, "notes_on_the_results": {"warnings": ["La₂Zr₂O₇'s bare levels, and so the dipole, are those of its partly filled plane, and may be far from a real surface's. So may the line-up, where the crystals hardly bond."]}, "run_times": ["structure search with the learned potential PET-MAD and D3 (230 atoms): 563 s on 16 vCPUs (AMD EPYC).", "r²SCAN+rVV10 potentials and edges of a bulk crystal in our DFT code, 2 runs (3 to 22 atoms): 9 s each on 16 vCPUs (AMD EPYC, Intel Xeon).", "HSE06 band edges of a bulk crystal in our DFT code (22 atoms): 13 s on 60 vCPUs (AMD EPYC).", "HSE06 band edges of a bulk crystal in our DFT code (3 atoms): 5 s on 16 vCPUs (Intel Xeon).", "r²SCAN+rVV10 relaxation of a slab in our DFT code, 3 runs (110 to 230 atoms): 118 to 547 s each on 16 vCPUs (AMD EPYC).", "r²SCAN+rVV10 single point of a slab in our DFT code, 3 runs (110 to 230 atoms): 82 to 297 s each on 16 vCPUs (AMD EPYC, Intel Xeon)."]}